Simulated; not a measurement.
{"series": "Selective deposition: Ru(dmpd)₂ [bis(2,4-dimethylpentadienyl)ruthenium] on a layer of SiMe₂(NMe₂)₂ [bis(dimethylamino)dimethylsilane] on each surface", "what_changes": "the surface", "about": "These values are gathered from the members' own records, and the series may have further members that aren't given here. A pair of members is compared in the methods that have both. The methods disagree on it if two put it in opposite orders, each by more than any stated margin, and it's otherwise too close to tell if one is within that margin. Signs are counted likewise. A percentage is null where the mean size is within the margin. Agreement between methods doesn't show that they're right.", "quantities": [{"quantity": "the whole precursor's adsorption energy on the full layer, in eV", "methods_and_checks": ["Plane-wave PAW DFT on slabs in the DFT code. Learned potentials proposed the structures, r²SCAN+rVV10 converged them, and any other method is a single point on those. Energies have no zero-point terms. Each member has the fastest of its searched reactions, by transition-state theory at 250 °C and 10 Pa, so the sort can change along the series. A product can fall back until its by-product leaves, or until a further step uses it up, which is assumed to take a second. An H atom that splits off an arriving molecule on a metal is assumed not to return. The layer is one packing in a small periodic cell, on an ideal slab, and a missing molecule repeats in every cell. A real layer has a range of gaps, and boundaries and dirt, and can spread aside to make room. A co-reactant can also change it, as by hydrolysing a silane's remaining ligands. So these numbers don't say whether a real film grows. No barrier in a layer has been checked against a measurement. Forty cases on layers were searched again, from another seed and with twice the effort. In r²SCAN+rVV10, 76 bound states moved by 0.06 eV on average (5% of the binding), and three were lower by 0.2 to 0.9 eV. 126 reactions' tops moved by 0.15 eV (13% of their mean distance from the gas's level): 12 were lower by 0.2 to 1.3 eV, and 14 higher by 0.2 to 1.0. So the fastest rate at 250 °C moved over a hundredfold on 17 of 75 faces. Both searches share their potentials and their rules for sites, and can miss the same path. These are calculated steps on ideal slabs, and no forecast of whether or where a film grows, even where the methods agree. A rule that we built on such steps called 22 of 50 published cases of selective deposition rightly (44%), where always saying “no selectivity” gets 25."], "members": [{"member": "amorphous SiO₂ with 4.1 OH per nm²", "r²SCAN+rVV10": -0.87, "rev-vdW-DF2": -0.82, "optB88-vdW": -1.2, "HSE06-D3(BJ)": -0.92, "ωB97M-V": -0.99}, {"member": "bare Ru(0001)", "r²SCAN+rVV10": -0.8, "rev-vdW-DF2": -0.65, "optB88-vdW": -0.94}]}, {"quantity": "the energy of the fastest reaction's top on the full layer, from the reactants, in eV", "methods_and_checks": ["Plane-wave PAW DFT on slabs in the DFT code. Learned potentials proposed the structures, r²SCAN+rVV10 converged them, and any other method is a single point on those. Energies have no zero-point terms. Each member has the fastest of its searched reactions, by transition-state theory at 250 °C and 10 Pa, so the sort can change along the series. A product can fall back until its by-product leaves, or until a further step uses it up, which is assumed to take a second. An H atom that splits off an arriving molecule on a metal is assumed not to return. The layer is one packing in a small periodic cell, on an ideal slab, and a missing molecule repeats in every cell. A real layer has a range of gaps, and boundaries and dirt, and can spread aside to make room. A co-reactant can also change it, as by hydrolysing a silane's remaining ligands. So these numbers don't say whether a real film grows. No barrier in a layer has been checked against a measurement. Forty cases on layers were searched again, from another seed and with twice the effort. In r²SCAN+rVV10, 76 bound states moved by 0.06 eV on average (5% of the binding), and three were lower by 0.2 to 0.9 eV. 126 reactions' tops moved by 0.15 eV (13% of their mean distance from the gas's level): 12 were lower by 0.2 to 1.3 eV, and 14 higher by 0.2 to 1.0. So the fastest rate at 250 °C moved over a hundredfold on 17 of 75 faces. Both searches share their potentials and their rules for sites, and can miss the same path. These are calculated steps on ideal slabs, and no forecast of whether or where a film grows, even where the methods agree. A rule that we built on such steps called 22 of 50 published cases of selective deposition rightly (44%), where always saying “no selectivity” gets 25."], "members": [{"member": "amorphous SiO₂ with 4.1 OH per nm²", "note": "O–H* + Ru(dmpd)₂ → O–Ru(dmpd)* + Hdmpd. Its top is a constrained structure, and no saddle.", "r²SCAN+rVV10": 0.9, "rev-vdW-DF2": 1.1, "optB88-vdW": 0.61, "HSE06-D3(BJ)": 1.11, "ωB97M-V": 0.81}, {"member": "bare Ru(0001)", "note": "Ru(dmpd)₂ → C₁₄H₂₁Ru* + H*, by C–H scission. Its product has a RuC₁₄H₂₁ with no bond to the face or the layer. Whether that would stay wasn't calculated. Somewhere on its path inhibitors have moved across the face, with no barrier calculated for that.", "r²SCAN+rVV10": 1.47, "rev-vdW-DF2": 1.61, "optB88-vdW": 1.32}]}, {"quantity": "the whole precursor's adsorption energy on the layer with one molecule missing, in eV", "methods_and_checks": ["Plane-wave PAW DFT on slabs in the DFT code. Learned potentials proposed the structures, r²SCAN+rVV10 converged them, and any other method is a single point on those. Energies have no zero-point terms. Each member has the fastest of its searched reactions, by transition-state theory at 250 °C and 10 Pa, so the sort can change along the series. A product can fall back until its by-product leaves, or until a further step uses it up, which is assumed to take a second. An H atom that splits off an arriving molecule on a metal is assumed not to return. The layer is one packing in a small periodic cell, on an ideal slab, and a missing molecule repeats in every cell. A real layer has a range of gaps, and boundaries and dirt, and can spread aside to make room. A co-reactant can also change it, as by hydrolysing a silane's remaining ligands. So these numbers don't say whether a real film grows. No barrier in a layer has been checked against a measurement. Forty cases on layers were searched again, from another seed and with twice the effort. In r²SCAN+rVV10, 76 bound states moved by 0.06 eV on average (5% of the binding), and three were lower by 0.2 to 0.9 eV. 126 reactions' tops moved by 0.15 eV (13% of their mean distance from the gas's level): 12 were lower by 0.2 to 1.3 eV, and 14 higher by 0.2 to 1.0. So the fastest rate at 250 °C moved over a hundredfold on 17 of 75 faces. Both searches share their potentials and their rules for sites, and can miss the same path. These are calculated steps on ideal slabs, and no forecast of whether or where a film grows, even where the methods agree. A rule that we built on such steps called 22 of 50 published cases of selective deposition rightly (44%), where always saying “no selectivity” gets 25."], "members": [{"member": "amorphous SiO₂ with 4.1 OH per nm²", "r²SCAN+rVV10": -0.78, "rev-vdW-DF2": -0.71, "optB88-vdW": -1.08, "HSE06-D3(BJ)": -0.86, "ωB97M-V": -0.88}, {"member": "bare Ru(0001)", "r²SCAN+rVV10": -0.83, "rev-vdW-DF2": -0.27, "optB88-vdW": -0.26}], "agreement": {"margin": 0.1, "all methods": {"on_each_member's_sign": {"agree": 2, "disagree": 0}, "on_each_pair's_order": {"agree": 0, "disagree": 0, "too_close_to_tell": 1}}, "rev-vdW-DF2 against r²SCAN+rVV10": {"on_each_member's_sign": {"agree": 2, "disagree": 0}, "on_each_pair's_order": {"agree": 0, "disagree": 0, "too_close_to_tell": 1}, "mean_difference": 0.315, "mean_absolute_difference_as_percent_of_the_mean_size": 39.1, "mean_absolute_difference_in_changes_between_members_as_percent_of_their_mean_size": null}, "optB88-vdW against r²SCAN+rVV10": {"on_each_member's_sign": {"agree": 2, "disagree": 0}, "on_each_pair's_order": {"agree": 0, "disagree": 0, "too_close_to_tell": 1}, "mean_difference": 0.135, "mean_absolute_difference_as_percent_of_the_mean_size": 54.0, "mean_absolute_difference_in_changes_between_members_as_percent_of_their_mean_size": null}}}, {"quantity": "the energy of the fastest reaction's top on the layer with one molecule missing, from the reactants, in eV", "methods_and_checks": ["Plane-wave PAW DFT on slabs in the DFT code. Learned potentials proposed the structures, r²SCAN+rVV10 converged them, and any other method is a single point on those. Energies have no zero-point terms. Each member has the fastest of its searched reactions, by transition-state theory at 250 °C and 10 Pa, so the sort can change along the series. A product can fall back until its by-product leaves, or until a further step uses it up, which is assumed to take a second. An H atom that splits off an arriving molecule on a metal is assumed not to return. The layer is one packing in a small periodic cell, on an ideal slab, and a missing molecule repeats in every cell. A real layer has a range of gaps, and boundaries and dirt, and can spread aside to make room. A co-reactant can also change it, as by hydrolysing a silane's remaining ligands. So these numbers don't say whether a real film grows. No barrier in a layer has been checked against a measurement. Forty cases on layers were searched again, from another seed and with twice the effort. In r²SCAN+rVV10, 76 bound states moved by 0.06 eV on average (5% of the binding), and three were lower by 0.2 to 0.9 eV. 126 reactions' tops moved by 0.15 eV (13% of their mean distance from the gas's level): 12 were lower by 0.2 to 1.3 eV, and 14 higher by 0.2 to 1.0. So the fastest rate at 250 °C moved over a hundredfold on 17 of 75 faces. Both searches share their potentials and their rules for sites, and can miss the same path. These are calculated steps on ideal slabs, and no forecast of whether or where a film grows, even where the methods agree. A rule that we built on such steps called 22 of 50 published cases of selective deposition rightly (44%), where always saying “no selectivity” gets 25."], "members": [{"member": "amorphous SiO₂ with 4.1 OH per nm²", "note": "O–H* + Ru(dmpd)₂ → O–Ru(dmpd)* + Hdmpd.", "r²SCAN+rVV10": 0.51, "rev-vdW-DF2": 0.72, "optB88-vdW": 0.21, "HSE06-D3(BJ)": 0.59, "ωB97M-V": 0.51}, {"member": "bare Ru(0001)", "note": "Ru(dmpd)₂ → C₁₄H₂₁Ru* + H*, by C–H scission. Somewhere on its path inhibitors have moved across the face, with no barrier calculated for that.", "r²SCAN+rVV10": -0.93, "rev-vdW-DF2": -0.5, "optB88-vdW": -0.44}], "agreement": {"margin": 0.1, "all methods": {"on_each_member's_sign": {"agree": 2, "disagree": 0}, "on_each_pair's_order": {"agree": 1, "disagree": 0}}, "rev-vdW-DF2 against r²SCAN+rVV10": {"on_each_member's_sign": {"agree": 2, "disagree": 0}, "on_each_pair's_order": {"agree": 1, "disagree": 0}, "mean_difference": 0.32, "mean_absolute_difference_as_percent_of_the_mean_size": 44.4, "mean_absolute_difference_in_changes_between_members_as_percent_of_their_mean_size": 15.3}, "optB88-vdW against r²SCAN+rVV10": {"on_each_member's_sign": {"agree": 2, "disagree": 0}, "on_each_pair's_order": {"agree": 1, "disagree": 0}, "mean_difference": 0.095, "mean_absolute_difference_as_percent_of_the_mean_size": 54.9, "mean_absolute_difference_in_changes_between_members_as_percent_of_their_mean_size": 54.9}}}]}